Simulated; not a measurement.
{"title": "Diffusion of F through orthorhombic MoN, as an interstitial", "series": ["F in conducting nitrides, between the sites", "Light impurities in orthorhombic MoN, between the sites"], "method": "Plane-wave PAW DFT in VASP 6.6.1, in a neutral periodic cell of the ideal crystal, of fixed size, with no spin–orbit coupling. The supercells have no spin, though PBEsol tested the guest's main structures for a moment. The learned potentials PET-MAD-S 1.6 and PET-OMAD-S 1.0 proposed structures and shaped the optimiser's steps, and give none of the values. r²SCAN relaxed them with quicker settings: a coarse 2×2×2 k-mesh, a smearing of 0.2 eV, a cutoff of 400 eV, and softer PAW datasets, some with fewer semicore shells. Those also gave the guest's force constants, by central differences with the host held still. Its final energies are single points at 500 eV, with the recommended or harder datasets, on a 6×6×5 mesh in the coarse mesh's density (Harris's energy), extrapolated from a smearing of 0.1 eV to none. For those each structure was given any symmetry that it had within 0.1 Å, and stretched to those datasets' lattice, which was relaxed at 800 eV. r²SCAN+rVV10, PBEsol and RPBE gave single points at those structures on the coarse mesh, stretched to each one's own lattice (for r²SCAN+rVV10 only to first order, by the pressure), and take r²SCAN's correction for the mesh and its force constants. Each relaxed its own gases and elements.", "search": "Between them the potentials found 31 forms and tried 193 paths. r²SCAN's runs on those that could matter numbered 65 for single points, 2 for relaxations and 11 for searches for saddles. Each new saddle that converged was followed down to its ends. Twenty random cases were searched again, harder and from another seed but with the same potentials. They gave no path that was over 0.02 eV (1%) lower. The guest may push out a host atom that stays near, but the crystal has no other defect. In a real film, grain boundaries are often much faster than the lattice.", "definitions": "A migration barrier is the highest saddle of the lowest path found on which the guest can travel without end in those directions, over its lowest form. Directions are on the conventional cell's three axes. The diffusivity is a lone interstitial's, from harmonic transition-state theory for each hop found, summed over the crystal's network of them. It counts only the guest's own vibrations, and leaves out the host's, tunnelling, recrossing, expansion, melting and changes of phase. The theory fails where a barrier is under a few kT, and an error of 0.1 eV is 0.75 decades at 400 °C. The activation energy and D₀ are those of the tangent to ln D against 1/kT. The permeability is the interstitials' steady flux times a film's thickness, with 1 bar of each named gas on one side and no guest on the other. It assumes a dilute solution, surfaces in equilibrium with the gases, and that no compound of the guest forms, so under a reactive gas it's only a coefficient, to be scaled down to the guest's real activity. A relaxation volume is the defect's swelling of the crystal at a fixed shape: the rise in the cell's pressure times its volume, over the bulk modulus for an even scaling of the perfect crystal. A free crystal's can differ much where the crystal is anisotropic or its atoms shift under pressure, and a small one even in sign. The strain energy is roughly what the even swelling would release, and hasn't been taken off.", "known_errors": "We found no sound measurement for this sort of guest and host, so these values are unchecked. In tests, a still finer mesh moved barriers by up to 0.04 eV (3%) in eight cases, harder datasets at 600 eV by up to 0.01 eV (1%) in six, and a self-consistent density by as much in five. The fine mesh's own correction can be 0.2 eV (about 10%), so the path that the coarse one chose may not be quite the lowest. The cell's size wasn't tested. Relaxation volumes come from the coarse mesh, and were up to 12% off for five interstitials, and probably about 20% for copper's vacancy, though one doubtful test gave 50%. A hop that seemed to lie well under the highest had only one single point, which can miss its top.", "doubts": ["Some of these results are doubtful; see the notes after them."], "host": {"name": "orthorhombic MoN", "structure": "MnP type, a distortion of the NiAs stacking, as a model of the hexagonal δ phase, which is unstable at 0 K in r²SCAN", "space_group": "Pnma (62)", "r²SCAN lattice constants, Å": [5.625, 2.857, 5.024], "r²SCAN bulk modulus, under a uniform stretch with no relaxation, GPa": 370, "supercell": "96 sites, about 10 Å or more from their images", "formation energy, eV per atom": {"r²SCAN": -0.5, "r²SCAN+rVV10": -0.58, "PBEsol": -0.61, "RPBE": -0.23}, "r²SCAN mean Bader charges, e": {"Mo": 1.46, "N": -1.46}}, "traps": "In r²SCAN, the Mo vacancy binds this guest by 2.02 eV. That vacancy isn't a plain one: with the guest a host atom leaves its site. In r²SCAN, the N vacancy binds this guest by 3.68 eV. With vacancies in equilibrium, r²SCAN has at most about 10^-12 of the guests as interstitials at 400 °C. So a measured diffusivity would be that much lower, unless the guest moves faster with vacancies, which wasn't calculated. Such traps lower the effective diffusivity, but not the steady permeation by interstitials.", "values": {"migration barrier along [0 1 0], eV": {"static": {"r²SCAN": 1.61, "r²SCAN+rVV10": 1.63, "PBEsol": 1.77, "RPBE": 1.65}, "with zero-point energies": {"r²SCAN": 1.6, "r²SCAN+rVV10": 1.61, "PBEsol": 1.75, "RPBE": 1.63}}, "migration barrier within the (1 0 0) plane, eV": {"static": {"r²SCAN": 2.13, "r²SCAN+rVV10": 2.11, "PBEsol": 1.9, "RPBE": 1.95}, "with zero-point energies": {"r²SCAN": 2.11, "r²SCAN+rVV10": 2.09, "PBEsol": 1.88, "RPBE": 1.93}}, "migration barrier in all three dimensions, eV": {"static": {"r²SCAN": 2.6, "r²SCAN+rVV10": 2.57, "PBEsol": 2.69, "RPBE": 2.6}, "with zero-point energies": {"r²SCAN": 2.57, "r²SCAN+rVV10": 2.54, "PBEsol": 2.67, "RPBE": 2.58}}, "agreement": "r²SCAN, r²SCAN+rVV10, PBEsol and RPBE put the lowest static barrier from 1.61 to 1.77 eV, a spread of 10% of r²SCAN's value.", "diffusivity in the fastest direction": {"direction, in r²SCAN at 400 °C": "along [0 1 0]", "log₁₀ D, with D in m²/s": {"100 °C": {"r²SCAN": -28.5, "r²SCAN+rVV10": -28.7, "PBEsol": -30.5, "RPBE": -29.0}, "400 °C": {"r²SCAN": -18.8, "r²SCAN+rVV10": -18.9, "PBEsol": -19.8, "RPBE": -19.0}, "800 °C": {"r²SCAN": -14.3, "r²SCAN+rVV10": -14.3, "PBEsol": -14.8, "RPBE": -14.3}}, "activation energy at 400 °C, eV": {"r²SCAN": 1.62, "r²SCAN+rVV10": 1.63, "PBEsol": 1.79, "RPBE": 1.67}, "log₁₀ D₀ at 400 °C, with D₀ in m²/s": {"r²SCAN": -6.7, "r²SCAN+rVV10": -6.7, "PBEsol": -6.4, "RPBE": -6.5}}, "diffusivity in the slowest direction": {"direction, in r²SCAN at 400 °C": "along [1 0 0]", "log₁₀ D, with D in m²/s": {"100 °C": {"r²SCAN": -40.7, "r²SCAN+rVV10": -40.3, "PBEsol": -42.0, "RPBE": -40.8}, "400 °C": {"r²SCAN": -25.1, "r²SCAN+rVV10": -24.9, "PBEsol": -25.8, "RPBE": -25.1}, "800 °C": {"r²SCAN": -17.8, "r²SCAN+rVV10": -17.7, "PBEsol": -18.3, "RPBE": -17.9}}, "activation energy at 400 °C, eV": {"r²SCAN": 2.59, "r²SCAN+rVV10": 2.57, "PBEsol": 2.69, "RPBE": 2.6}, "log₁₀ D₀ at 400 °C, with D₀ in m²/s": {"r²SCAN": -5.7, "r²SCAN+rVV10": -5.7, "PBEsol": -5.7, "RPBE": -5.7}}, "log₁₀ of the permeability in the fastest direction, in atoms m⁻¹ s⁻¹": {"under F₂": {"100 °C": {"r²SCAN": -24.9, "r²SCAN+rVV10": -25.7, "PBEsol": -38.1, "RPBE": -33.4}, "400 °C": {"r²SCAN": -6.1, "r²SCAN+rVV10": -6.5, "PBEsol": -13.3, "RPBE": -10.7}, "800 °C": {"r²SCAN": 2.7, "r²SCAN+rVV10": 2.4, "PBEsol": -1.8, "RPBE": -0.2}}, "under HF and H₂": {"100 °C": {"r²SCAN": -62.3, "r²SCAN+rVV10": -63.0, "PBEsol": -75.2, "RPBE": -69.1}, "400 °C": {"r²SCAN": -27.0, "r²SCAN+rVV10": -27.4, "PBEsol": -34.1, "RPBE": -30.7}, "800 °C": {"r²SCAN": -10.5, "r²SCAN+rVV10": -10.8, "PBEsol": -14.9, "RPBE": -12.8}}}}, "the lowest form, in r²SCAN": {"form": "The guest lies 0.92 Å from the nearest site, which is one of N. Site with no atom of its own within 0.7 Å: N (0.9 Å from the guest). An atom of N (2.1 Å from the guest) lies off the sites, or shares one.", "guest's nearest atoms' distances, Å": {"Mo": [2.01, 2.02, 2.04], "N": [2.06, 2.45, 2.48, 2.57]}, "guest's Bader charge, e": -0.73, "guest's Bader volume, Å³": 7.8, "quanta of the guest's vibrations, meV": [57, 62, 64], "relaxation volume, Å³": 14.2, "strain energy of the fixed cell, eV": 0.24, "atoms around the guest (x y z from it, Å)": "Mo -0.53 -1.63 1.04; Mo -0.51 1.64 1.06; Mo -0.50 0.06 -1.97; N 2.06 0.05 -0.07; N -1.74 1.50 -0.84; N -1.79 -1.45 -0.92; N -1.90 0.02 1.73; N 0.90 -2.78 -0.03; N 0.91 2.81 -0.03; N 1.05 -1.40 2.44; N 1.01 -1.38 -2.51; Mo 2.48 -1.60 0.88; N 1.10 1.41 -2.51; N 1.05 1.46 2.52; Mo 2.47 1.63 0.90; Mo 2.49 -0.07 -1.85; Mo -0.41 -0.03 3.21; Mo -0.39 2.82 -1.82; Mo -0.39 -2.89 -1.82"}, "the highest saddle for travel along [0 1 0], in r²SCAN": {"on a hop in which": "the guest moves 1.8 Å, an atom of N moves 1.05 Å and an atom of N moves 1.05 Å", "form": "The guest lies 1.55 Å from the nearest site, which is one of N.", "guest's nearest atoms' distances, Å": {"Mo": [1.9, 1.9], "N": [2.07, 2.07]}, "guest's Bader charge, e": -0.73, "guest's Bader volume, Å³": 7.3, "quanta of the guest's vibrations across the path, meV": [57, 96], "relaxation volume, Å³": 15.1, "strain energy of the fixed cell, eV": 0.27, "atoms around the guest (x y z from it, Å)": "Mo 0.09 0.78 1.73; Mo -0.09 -0.78 -1.73; N 1.75 -0.82 0.75; N -1.75 0.82 -0.75; N 1.31 2.14 0.45; N -1.31 -2.14 -0.45; Mo 0.06 -2.20 1.43; Mo -0.06 2.20 -1.43; N -1.41 -0.68 2.12; N 1.41 0.68 -2.12; Mo -2.82 0.66 1.08; Mo 2.82 -0.66 -1.08; Mo 2.86 0.80 1.16; Mo -2.86 -0.80 -1.16; N -1.47 2.12 2.09; N 1.47 -2.12 -2.09"}, "the highest saddle for travel within the (1 0 0) plane, in r²SCAN": {"on a hop in which": "the guest moves 1.9 Å and an atom of N moves 1.13 Å", "form": "The guest lies 1.16 Å from the nearest site, which is one of N. Site with no atom of its own within 0.7 Å: N (1.2 Å from the guest). An atom of N (2.0 Å from the guest) lies off the sites, or shares one.", "guest's nearest atoms' distances, Å": {"Mo": [1.92, 1.92], "N": [1.99, 2.3, 2.32, 2.32]}, "guest's Bader charge, e": -0.74, "guest's Bader volume, Å³": 7.1, "quanta of the guest's vibrations across the path, meV": [70, 78], "relaxation volume, Å³": 13.9, "strain energy of the fixed cell, eV": 0.23, "atoms around the guest (x y z from it, Å)": "Mo 0.91 1.68 0.17; Mo 0.91 -1.68 0.17; N -1.67 0.00 1.08; N 2.14 0.00 -0.84; N -0.61 1.51 -1.64; N -0.61 -1.51 -1.64; Mo 0.79 0.00 2.50; Mo -2.13 -1.55 -0.09; Mo -2.13 1.55 -0.09; Mo 0.76 0.00 -2.61; N -0.73 2.81 0.94; N -0.73 -2.81 0.94; Mo -2.04 0.00 -2.30; N 2.28 1.43 1.73; N 2.28 -1.43 1.73"}, "the highest saddle for travel in all three dimensions, in r²SCAN": {"on a hop in which": "the guest moves 3.27 Å, an atom of N moves 1.15 Å and an atom of N moves 1.11 Å", "form": "The guest lies 1.05 Å from the nearest site, which is one of N. Site with no atom of its own within 0.7 Å: N (1.0 Å from the guest). An atom of N (1.9 Å from the guest) lies off the sites, or shares one.", "guest's nearest atoms' distances, Å": {"N": [1.91, 2.16, 2.34], "Mo": [1.98, 2.04, 2.34, 2.46]}, "guest's Bader charge, e": -0.76, "guest's Bader volume, Å³": 7.2, "quanta of the guest's vibrations across the path, meV": [48, 82], "relaxation volume, Å³": 13.2, "strain energy of the fixed cell, eV": 0.21, "atoms around the guest (x y z from it, Å)": "N 0.24 0.89 1.67; Mo -1.46 -1.34 -0.14; Mo 1.53 -1.32 0.25; N 0.00 -1.28 -1.74; N 0.12 1.80 -1.49; Mo -1.39 1.89 0.00; Mo 1.44 1.97 0.34; Mo -1.37 0.35 -2.28; N -0.08 -2.52 1.01; N 2.67 0.30 -0.68; N -2.77 0.31 -0.70; Mo 1.41 0.32 -2.51; Mo 1.55 0.14 2.74; Mo -1.31 0.46 2.84; N -2.64 -1.10 1.85; N -0.09 3.26 1.06"}, "path": {"about": "These hops can be repeated without end, with any steps between forms that differ by under 0.35 Å, which are taken to have no barrier and aren't listed. Energies here are r²SCAN's with the quicker settings, which can be 0.1 eV or more off, over form A, which is the lowest. A form with no energy wasn't fully relaxed in DFT, and its shape may be a learned potential's.", "forms": {"A": {"energy, eV": 0.0, "form": "The guest lies 0.92 Å from the nearest site, which is one of N. Site with no atom of its own within 0.7 Å: N (0.9 Å from the guest). An atom of N (2.1 Å from the guest) lies off the sites, or shares one.", "guest's nearest atoms' distances, Å": {"Mo": [2.01, 2.02, 2.04], "N": [2.06, 2.45, 2.48, 2.57]}}}, "hops": [{"from": "A", "to": "A", "in which": "the guest moves 1.8 Å, an atom of N moves 1.05 Å and an atom of N moves 1.05 Å", "top, eV": 1.55}]}, "notes_on_the_results": {"doubts": ["The fixed cell holds 0.27 eV of strain with the highest saddle, and in a larger one its energy would probably be lower by half of that or more."]}, "run_times": ["a perfect crystal, relaxed in r²SCAN in VASP, 3 runs (1 to 8 atoms): 80 to 1,858 s each on 32 vCPUs (AMD EPYC).", "a perfect crystal, relaxed in PBEsol in VASP, 2 runs (1 to 8 atoms): 40 to 996 s each on 32 vCPUs (AMD EPYC).", "a perfect crystal, relaxed in RPBE in VASP, 2 runs (1 to 8 atoms): 49 to 1,323 s each on 32 vCPUs (AMD EPYC).", "a perfect crystal, relaxed in r²SCAN+rVV10 in VASP, 2 runs (1 to 8 atoms): 50 to 1,572 s each on 32 vCPUs (AMD EPYC).", "a reference gas, relaxed in r²SCAN in VASP, with its vibrations, 4 runs (2 atoms): 197 to 355 s each on 16 vCPUs (AMD EPYC, Intel Xeon).", "a reference gas, relaxed in PBEsol in VASP, with its vibrations, 4 runs (2 atoms): 131 to 195 s each on 16 vCPUs (AMD EPYC, Intel Xeon).", "a reference gas, relaxed in RPBE in VASP, with its vibrations, 4 runs (2 atoms): 90 to 185 s each on 16 vCPUs (AMD EPYC).", "a reference gas, relaxed in r²SCAN+rVV10 in VASP, with its vibrations, 4 runs (2 atoms): 550 to 1,448 s each on 16 vCPUs (AMD EPYC).", "single points in r²SCAN and r²SCAN+rVV10 in VASP, with Bader charges by critic2, and r²SCAN's levels on the fine mesh, 7 runs (96 to 97 atoms): 3,177 to 14,310 s each on 32 vCPUs (AMD EPYC, Intel Xeon).", "a PBEsol single point in VASP, on the coarse mesh, 7 runs (96 to 97 atoms): 444 to 539 s each on 16 vCPUs (AMD EPYC, Intel Xeon).", "a RPBE single point in VASP, on the coarse mesh, 7 runs (96 to 97 atoms): 532 to 1,534 s each on 16 vCPUs (AMD EPYC, Intel Xeon).", "a search for forms and paths with the learned potential PET-MAD-S 1.6, which only proposes structures (97 atoms): 3,869 s on 8 vCPUs (AMD EPYC).", "a search for forms and paths with the learned potential PET-OMAD-S 1.0, which only proposes structures (97 atoms): 2,029 s on 8 vCPUs (AMD EPYC).", "the choice of the next runs, with any further paths from the learned potential PET-MAD-S 1.6, 9 runs: 2 to 74 s each on 4 vCPUs (AMD EPYC, Intel Xeon).", "a r²SCAN single point in VASP, to screen a proposed structure, 65 runs (97 atoms): 350 to 966 s each on 16 vCPUs (AMD EPYC, Intel Xeon).", "a r²SCAN relaxation in VASP, with the guest's force constants, 2 runs (97 atoms): 2,776 to 5,088 s each on 32 vCPUs (Intel Xeon).", "a r²SCAN search for a saddle in VASP, with the guest's force constants and a descent to its ends, 9 runs (97 atoms): 2,267 to 13,853 s each on 32 vCPUs (AMD EPYC, Intel Xeon).", "a r²SCAN search for a saddle in VASP, from an elastic band, with the guest's force constants and a descent to its ends, 2 runs (97 atoms): 2,701 to 5,820 s each on 32 vCPUs (AMD EPYC).", "PBEsol single points in VASP, with and without spin, 2 runs (97 atoms): 1,155 to 1,217 s each on 16 vCPUs (AMD EPYC, Intel Xeon)."]}